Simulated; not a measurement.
{"material": "P-3m1 ZrSe₂(0001) on P-6m2 GaSe(0001)", "family": "junctions of semiconductors and insulators", "design": {"substrate": "GaSe", "film": "ZrSe2", "fit": 1}, "method": "One abrupt interface between two stoichiometric slabs in vacuum, at 0 K, with the film strained to the substrate. Indices are on the axes of each space group's standard setting. Each crystal was relaxed beforehand in r²SCAN+rVV10 in VASP. The learned potential PET-MAD ranked its faces and endings, and with D3 chose the arrangement, and but for magnetic metals and some other magnets set the film's thinning and inner displacements and each slab's far face, which DFT holds as they are. r²SCAN+rVV10 in our DFT code (PAW, 480 eV, dipole correction) relaxed up to 6 Å on each side of the interface, and the same atoms of each slab alone, for up to three pairs of endings. The values are those of the pair with the highest work of separation less the cost of its two cuts, which is the potential's less what the bare slabs gain in DFT. Band edges are those of the unstrained bulk crystals in HSE06, plus any spin–orbit shift from r²SCAN in VASP, lined up by the atoms' potentials in each slab's middle, and followed to the interface along any field there.", "check_against_measurements": {"summary": "The valence offsets were compared with published measurements on 103 pairs, whatever face was measured, and the conduction offsets on 40, many of them derived from measured gaps. They were 0.91 and 0.93 eV off (root mean square). Half of the valence offsets were within 0.38 eV, but 19 missed by over 1 eV, and the worst by 3.9 eV. Sorted afterwards, those with a face that is said to be made neutral by a partly filled plane, or with a warning of a field, did no better than predicting no change, and those with a gap of over 6 eV were about 1.2 eV off. The work and the dipole are unchecked. About a fifth of the library was added after this comparison: most of its magnets, ordered alloys and semimetals, every crystal of over 24 atoms, and those with Pr, Nd or a noble gas.", "properties": {"valence offset": {"bar": "missed, with a mean error in a change of 0.92 eV, against a bar of 0.35 and 1.76 for predicting no change", "least_change_taken_as_resolved": "0.95 eV"}, "conduction offset": {"bar": "missed, with a mean error in a change of 0.70 eV, against a bar of 0.35 and 1.42 for predicting no change", "least_change_taken_as_resolved": "0.95 eV"}}}, "warnings": ["Nothing tests how far the two crystals would react in time, or whether this interface could be grown. Other faces, endings or oxygen contents can give very different values."], "substrate": {"formula": "GaSe", "space_group": "P-6m2", "lattice_lengths_A": [3.76, 3.76, 16.028], "face": "(0001)", "cells_in_the_ending": 1, "outer_planes_before_relaxing": "Se, Ga at 1.2 Å", "on_the_relaxed_bare_face": "each element's outermost atom lies at a depth of 0.0 Å for Se and 1.2 Å for Ga", "hse06_gap_eV": 1.78, "r2scan_rvv10_gap_without_spin_orbit_coupling_eV": 1.39, "spin_orbit_coupling_included": true, "bare_ionisation_energy_eV": 5.41, "bare_electron_affinity_eV": 3.63}, "film": {"formula": "ZrSe2", "space_group": "P-3m1", "lattice_lengths_A": [3.796, 3.796, 6.192], "face": "(0001)", "cells_in_the_ending": 1, "outer_planes_before_relaxing": "Se, Zr at 1.6 Å", "on_the_relaxed_bare_face": "each element's outermost atom lies at a depth of 0.0 Å for Se and 1.6 Å for Zr", "note": "The lattice lengths are the unstrained crystal's, and the bare levels the strained film's.", "hse06_gap_eV": 0.85, "r2scan_rvv10_gap_without_spin_orbit_coupling_eV": 0.6, "spin_orbit_coupling_included": true, "bare_ionisation_energy_eV": 5.92, "bare_electron_affinity_eV": 5.07}, "fit": "1 cell of ZrSe₂(0001) on 1 of GaSe(0001), with [1-210] along [11-20], in 12.2 Å² and 28 atoms; the film is strained by −0.9% and −0.9% in the plane and +2.1% along its normal", "values": {"valence_offset_eV": -0.34, "conduction_offset_eV": -1.27, "work_of_separation_J_per_m2": 0.3, "shortest_distance_across_A": 3.84, "interface_dipole_eV": 0.16, "alignment": "staggered (type II), with the lower conduction edge in ZrSe₂ and the higher valence edge in GaSe"}, "standard_errors": {"valence_offset_eV": 0.01, "conduction_offset_eV": 0.01, "interface_dipole_eV": 0.01, "shortest_distance_across_A": 0.02}, "definitions": {"valence_offset_eV": "The film's valence edge less the substrate's.", "conduction_offset_eV": "The film's conduction edge less the substrate's.", "work_of_separation_J_per_m2": "The energy to part the interface into two relaxed slabs, with the film still strained.", "shortest_distance_across_A": "The shortest distance between an atom of the substrate and one of the film.", "interface_dipole_eV": "How far joining raises the film's levels against the substrate's, from where a common vacuum level puts them.", "standard_errors": "Rough allowances for tied endings, a field in a slab, charge in r²SCAN's bands or a semimetal's gap on the k-mesh. They aren't statistical, and leave out the method's own error."}, "search": ["the learned potential PET-MAD, with D3's dispersion, relaxed 32 placings of 2 pairs of endings, and has a work of separation of 0.33 J/m² for this one", "GaSe ends, before relaxing and in one cell of its face, in Se, Ga at 1.2 Å", "ZrSe₂ ends, before relaxing and in one cell of its face, in Se, Zr at 1.6 Å"], "other_endings": ["in the same DFT with GaSe ending in another arrangement of the same planes, which ranks 0.00 J/m² behind: valence offset −0.33 eV, conduction offset −1.26 eV, dipole +0.14 eV and work of separation 0.30 J/m², with a bare ionisation energy of 5.44 eV for GaSe and Se–Se nearest across (its joined cell's furthest atom, of Se, moved 0.13 Å)", "another pair of endings ties with the first, in this ranking or in the potential's alone, so its values could have come first"], "bonding": "shortest distance across 3.84 Å (Se–Se, the film's atom first); contacts within 1.17 times their covalent radii and 0.7 Å of both atoms' shortest: none", "structure": {"cell_A": [[3.76, 0.0, 0.0], [-1.88, 3.256, 0.0], [0.0, 0.0, 67.2]], "symbols": "Se Ga Ga Se Se Ga Ga Se Se Ga Ga Se Se Ga Ga Se Se Zr Se Se Zr Se Se Zr Se Se Zr Se", "substrate_atoms": 16, "positions_from_the_learned_potential_A": [[-0.0, 0.0, 6.69], [-0.0, 2.17, 7.85], [0.0, 2.17, 10.29], [0.0, 0.0, 11.45], [1.88, 1.09, 14.72], [0.0, 0.0, 15.87], [0.0, 0.0, 18.31], [1.88, 1.09, 19.46], [0.0, 0.0, 22.73], [0.0, 2.17, 23.89], [0.0, 2.17, 26.32], [0.0, 0.0, 27.48], [1.88, 1.09, 30.74], [1.88, 3.26, 31.91], [-1.88, 3.25, 34.35], [1.88, 1.08, 35.5], [1.92, 1.07, 60.51], [0.05, 2.15, 58.93], [-1.84, 3.24, 57.36], [1.92, 1.07, 54.34], [0.04, 2.15, 52.75], [-1.84, 3.24, 51.16], [1.92, 1.07, 48.02], [0.04, 2.15, 46.43], [-1.84, 3.24, 44.84], [1.9, 1.08, 41.82], [0.02, 2.15, 40.26], [-1.86, 3.25, 38.67]], "relaxed_positions_A": [[-0.0, 0.0, 6.69], [-0.0, 2.17, 7.85], [0.0, 2.17, 10.29], [0.0, 0.0, 11.45], [1.88, 1.09, 14.72], [0.0, 0.0, 15.87], [0.0, 0.0, 18.31], [1.88, 1.09, 19.46], [0.0, 0.0, 22.73], [0.0, 2.17, 23.89], [0.0, 2.17, 26.32], [0.0, 0.0, 27.48], [1.88, 1.09, 30.74], [1.88, 3.26, 31.9], [-1.88, 3.25, 34.33], [1.88, 1.08, 35.49], [1.91, 1.07, 60.53], [0.04, 2.15, 58.95], [-1.85, 3.24, 57.38], [1.91, 1.07, 54.36], [0.03, 2.16, 52.77], [-1.85, 3.24, 51.18], [1.91, 1.07, 48.04], [0.03, 2.16, 46.45], [-1.85, 3.24, 44.86], [1.9, 1.07, 41.82], [0.02, 2.16, 40.24], [-1.86, 3.25, 38.66]], "largest_force_eV_per_A": 0.011}, "run_times": ["structure search with the learned potential PET-MAD and D3 (28 atoms): 97 s on 16 vCPUs (AMD EPYC).", "r²SCAN+rVV10 potentials and edges of a bulk crystal in our DFT code, 2 runs (3 to 8 atoms): 5 to 6 s each on 16 vCPUs (AMD EPYC).", "HSE06 band edges of a bulk crystal in our DFT code, 2 runs (3 to 8 atoms): 7 to 9 s each on 16 vCPUs (AMD EPYC).", "r²SCAN+rVV10 relaxation of a slab in our DFT code, 5 runs (12 to 28 atoms): 21 to 125 s each on 16 vCPUs (AMD EPYC, Intel Xeon).", "r²SCAN+rVV10 single point of a slab in our DFT code, 5 runs (12 to 28 atoms): 13 to 61 s each on 16 vCPUs (AMD EPYC, Intel Xeon)."]}